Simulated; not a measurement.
{"material": "P4/ncc Sr₃SiO₅(101) on Cmc2₁ Ag₂GeS₃(100)", "family": "junctions of semiconductors and insulators", "design": {"substrate": "Ag2GeS3", "film": "Sr3SiO5", "fit": 1}, "method": "One abrupt interface between two stoichiometric slabs in vacuum, at 0 K, with the film strained to the substrate. Indices are on the axes of each space group's standard setting. Each crystal was relaxed beforehand in r²SCAN+rVV10 in VASP. The learned potential PET-MAD ranked its faces and endings, and with D3 chose the arrangement, and but for magnetic metals and some other magnets set the film's thinning and inner displacements and each slab's far face, which DFT holds as they are. r²SCAN+rVV10 in our DFT code (PAW, 480 eV, dipole correction) relaxed up to 6 Å on each side of the interface, and the same atoms of each slab alone, for up to three pairs of endings. The values are those of the pair with the highest work of separation less the cost of its two cuts, which is the potential's less what the bare slabs gain in DFT. Band edges are those of the unstrained bulk crystals in HSE06, plus any spin–orbit shift from r²SCAN in VASP, lined up by the atoms' potentials in each slab's middle, and followed to the interface along any field there.", "check_against_measurements": {"summary": "The valence offsets were compared with published measurements on 103 pairs, whatever face was measured, and the conduction offsets on 40, many of them derived from measured gaps. They were 0.91 and 0.93 eV off (root mean square). Half of the valence offsets were within 0.38 eV, but 19 missed by over 1 eV, and the worst by 3.9 eV. Sorted afterwards, those with a face that is said to be made neutral by a partly filled plane, or with a warning of a field, did no better than predicting no change, and those with a gap of over 6 eV were about 1.2 eV off. The work and the dipole are unchecked. About a fifth of the library was added after this comparison: most of its magnets, ordered alloys and semimetals, every crystal of over 24 atoms, and those with Pr, Nd or a noble gas.", "properties": {"valence offset": {"bar": "missed, with a mean error in a change of 0.92 eV, against a bar of 0.35 and 1.76 for predicting no change", "least_change_taken_as_resolved": "0.95 eV"}, "conduction offset": {"bar": "missed, with a mean error in a change of 0.70 eV, against a bar of 0.35 and 1.42 for predicting no change", "least_change_taken_as_resolved": "0.95 eV"}}}, "warnings": ["Only those faces of Sr₃SiO₅ that have small cells were tried, so it may have one of lower energy.", "Nothing tests how far the two crystals would react in time, or whether this interface could be grown. Other faces, endings or oxygen contents can give very different values."], "caution": "Some of these results are doubtful; see the notes after them.", "substrate": {"formula": "Ag2GeS3", "space_group": "Cmc2_1", "lattice_lengths_A": [11.71, 6.995, 6.43], "face": "(100)", "cells_in_the_ending": 1, "outer_planes_before_relaxing": "Ag₂S₂, Ge₂S₂ at 1.8 Å", "on_the_relaxed_bare_face": "each element's outermost atom lies at a depth of 0.0 Å for S, 0.7 Å for Ag and 1.9 Å for Ge", "hse06_gap_eV": 1.62, "r2scan_rvv10_gap_without_spin_orbit_coupling_eV": 0.92, "spin_orbit_coupling_included": true, "bare_ionisation_energy_eV": 6.19, "bare_electron_affinity_eV": 4.57}, "film": {"formula": "Sr3SiO5", "space_group": "P4/ncc", "lattice_lengths_A": [6.902, 6.902, 10.787], "face": "(101)", "cells_in_the_ending": 1, "outer_planes_before_relaxing": "O₃, Sr₂O at 1.1 Å, Sr₂Si₂O₂ at 1.4 Å, Sr₂O at 1.8 Å (the cut goes through a plane of O₄, and leaves it partly filled, with O₃)", "on_the_relaxed_bare_face": "each element's outermost atom lies at a depth of 0.0 Å for O, 0.5 Å for Sr and 1.0 Å for Si", "note": "The lattice lengths are the unstrained crystal's, and the bare levels the strained film's.", "hse06_gap_eV": 5.61, "r2scan_rvv10_gap_without_spin_orbit_coupling_eV": 4.64, "spin_orbit_coupling_included": true, "bare_ionisation_energy_eV": 5.74, "bare_electron_affinity_eV": 0.13}, "fit": "1 cell of Sr₃SiO₅(101) on 2 of Ag₂GeS₃(100), with [010] along [010], in 90.0 Å² and 222 atoms; the film is strained by +1.3% and +0.4% in the plane and −0.2% along its normal", "values": {"valence_offset_eV": -0.6, "conduction_offset_eV": 3.4, "work_of_separation_J_per_m2": 0.7, "shortest_distance_across_A": 2.16, "interface_dipole_eV": -1.04, "alignment": "straddling (type I), with the lower conduction edge in Ag₂GeS₃ and the higher valence edge in Ag₂GeS₃"}, "standard_errors": {}, "definitions": {"valence_offset_eV": "The film's valence edge less the substrate's.", "conduction_offset_eV": "The film's conduction edge less the substrate's.", "work_of_separation_J_per_m2": "The energy to part the interface into two relaxed slabs, with the film still strained.", "shortest_distance_across_A": "The shortest distance between an atom of the substrate and one of the film.", "interface_dipole_eV": "How far joining raises the film's levels against the substrate's, from where a common vacuum level puts them."}, "search": ["the learned potential PET-MAD, with D3's dispersion, relaxed 32 placings of 2 pairs of endings, and has a work of separation of 0.76 J/m² for this one", "Ag₂GeS₃ ends, before relaxing and in one cell of its face, in Ag₂S₂, Ge₂S₂ at 1.8 Å", "Sr₃SiO₅ ends, before relaxing and in one cell of its face, in O₃, Sr₂O at 1.1 Å, Sr₂Si₂O₂ at 1.4 Å, Sr₂O at 1.8 Å (the cut goes through a plane of O₄, and leaves it partly filled, with O₃)"], "other_endings": ["in the same DFT with Sr₃SiO₅ ending in O₂, O at 0.5 Å, Sr₂O at 1.2 Å, Sr₂Si₂O₂ at 1.6 Å (the cut goes through a plane of O₄, and leaves it partly filled, with O₂), which ranks 0.10 J/m² behind: valence offset −0.68 eV, conduction offset +3.31 eV, dipole −1.07 eV and work of separation 0.68 J/m², with a bare ionisation energy of 5.80 eV for Sr₃SiO₅ and O–Ag nearest across (its joined cell's furthest atom, of Ag, moved 2.23 Å; less sure, for a rearranged joined cell)"], "bonding": "shortest distance across 2.16 Å (O–Ag, the film's atom first); contacts within 1.17 times their covalent radii and 0.7 Å of both atoms' shortest: O–Ag 3.3 per nm² at 2.16–2.45 Å, Sr–S 5.6 per nm² at 3.09–3.47 Å", "structure": {"cell_A": [[0.0, 6.995, 0.0], [-12.861, 0.0, 0.0], [0.0, 0.0, 56.0]], "symbols": "S S Ag Ag Ge Ge S S Ag Ag S S S S Ag Ag Ge Ge S S Ag Ag S S S S Ag Ag Ge Ge S S Ag Ag S S S S Ag Ag Ge Ge S S Ag Ag S S S S Ag Ag Ge Ge S S Ag Ag S S S S Ag Ag Ge Ge S S Ag Ag S S S S Ag Ag Ge Ge S S Ag Ag S S S S Ag Ag Ge Ge S S Ag Ag S S O O O Sr Sr O O Sr Si Si Sr O O Sr Sr O O O O O O Sr Sr O O Sr Si Si Sr O O Sr Sr O O O O O O Sr Sr O O Sr Si Si Sr O O Sr Sr O O O O O O Sr Sr O O Sr Si Si Sr O O Sr Sr O O O O O O Sr Sr O O Sr Si Si Sr O O Sr Sr O O O O O O Sr Sr O O Sr Si Si Sr O O Sr Sr O O O O O O Sr Sr O O Sr Si Si Sr O O Sr Sr O O O", "substrate_atoms": 96, "positions_from_the_learned_potential_A": [[-5.7, 2.04, 6.77], [-2.49, 4.96, 6.76], [-3.41, 2.77, 7.41], [-0.21, 4.23, 7.41], [-3.01, 5.89, 8.65], [-6.22, 1.11, 8.65], [-5.33, 6.01, 8.71], [-2.12, 0.99, 8.72], [-12.85, 4.48, 10.5], [-3.21, 2.52, 10.5], [-2.47, 4.89, 10.51], [-5.69, 2.11, 10.51], [-5.72, 5.64, 12.68], [-2.5, 1.36, 12.68], [-3.22, 5.96, 12.73], [-0.01, 1.04, 12.73], [-3.03, 2.38, 14.53], [-6.25, 4.62, 14.53], [-5.37, 2.51, 14.53], [-2.15, 4.49, 14.53], [-0.01, 1.04, 16.33], [-3.22, 5.96, 16.33], [-2.5, 1.36, 16.37], [-5.72, 5.64, 16.37], [-5.72, 2.14, 18.54], [-2.5, 4.86, 18.54], [-3.22, 2.46, 18.58], [-0.01, 4.53, 18.58], [-3.03, 5.87, 20.38], [-6.25, 1.12, 20.38], [-5.37, 6.01, 20.38], [-2.15, 0.99, 20.38], [-0.01, 4.53, 22.18], [-3.22, 2.46, 22.18], [-2.5, 4.86, 22.23], [-5.72, 2.14, 22.23], [-5.82, 5.64, 24.46], [-2.49, 1.3, 24.33], [-3.36, 5.97, 24.36], [-12.85, 0.99, 24.39], [-3.06, 2.32, 26.16], [-6.26, 4.64, 26.33], [-5.38, 2.53, 26.16], [-2.23, 4.43, 26.08], [-0.23, 0.79, 27.36], [-3.17, 5.7, 28.09], [-2.58, 1.22, 27.97], [-5.79, 5.62, 28.22], [-12.13, 2.04, 6.77], [-8.92, 4.96, 6.76], [-9.84, 2.77, 7.41], [-6.64, 4.23, 7.41], [-9.44, 5.89, 8.65], [-12.65, 1.11, 8.65], [-11.76, 6.01, 8.71], [-8.55, 0.99, 8.72], [-6.42, 4.48, 10.5], [-9.64, 2.52, 10.5], [-8.9, 4.89, 10.51], [-12.12, 2.11, 10.51], [-12.15, 5.64, 12.68], [-8.93, 1.36, 12.68], [-9.65, 5.96, 12.73], [-6.44, 1.04, 12.73], [-9.46, 2.38, 14.53], [-12.68, 4.62, 14.53], [-11.8, 2.51, 14.53], [-8.59, 4.49, 14.53], [-6.44, 1.04, 16.33], [-9.65, 5.96, 16.33], [-8.93, 1.36, 16.37], [-12.15, 5.64, 16.37], [-12.15, 2.14, 18.54], [-8.93, 4.86, 18.54], [-9.65, 2.46, 18.58], [-6.44, 4.53, 18.58], [-9.46, 5.87, 20.38], [-12.68, 1.12, 20.38], [-11.8, 6.01, 20.38], [-8.59, 0.99, 20.38], [-6.44, 4.53, 22.18], [-9.65, 2.46, 22.18], [-8.93, 4.86, 22.23], [-12.15, 2.14, 22.23], [-12.1, 5.6, 24.36], [-8.95, 1.37, 24.51], [-9.59, 5.93, 24.51], [-6.47, 1.04, 24.39], [-9.42, 2.37, 26.37], [-12.78, 4.59, 26.16], [-11.76, 2.52, 26.23], [-8.6, 4.49, 26.41], [-6.18, 1.17, 28.13], [-9.94, 6.18, 27.77], [-8.81, 1.4, 28.28], [-12.33, 5.56, 28.04], [-11.79, 6.16, 49.18], [-1.79, 1.24, 49.24], [-6.33, 2.63, 49.06], [-8.92, 2.46, 48.53], [-2.54, 6.14, 48.77], [-4.83, 0.3, 48.48], [-11.11, 3.61, 48.53], [-6.1, 4.98, 48.09], [-6.13, 1.26, 48.2], [-12.22, 4.85, 48.32], [-12.58, 1.45, 48.43], [-7.5, 0.32, 48.28], [-0.9, 4.3, 48.32], [-3.25, 2.54, 48.14], [-9.64, 6.1, 47.8], [-11.89, 5.34, 46.78], [-4.0, 4.66, 47.13], [-5.89, 1.77, 46.65], [-8.23, 4.07, 46.89], [-9.96, 1.2, 46.75], [-1.87, 6.89, 46.46], [-10.92, 3.36, 45.75], [-4.39, 6.89, 45.76], [-0.11, 1.9, 45.83], [-6.64, 5.71, 45.53], [-1.43, 4.59, 45.62], [-7.92, 4.69, 45.39], [-1.5, 1.11, 45.44], [-7.85, 1.13, 45.29], [-2.75, 2.17, 45.5], [-9.29, 5.48, 44.98], [-4.9, 3.34, 45.03], [-11.45, 6.85, 44.99], [-7.47, 3.59, 44.26], [-12.35, 4.68, 44.1], [-1.25, 0.48, 43.93], [-3.63, 5.39, 43.94], [-5.39, 1.19, 43.78], [-10.26, 2.28, 43.62], [-12.78, 2.5, 42.86], [-6.35, 6.0, 42.86], [-8.38, 0.48, 42.86], [-2.16, 3.59, 42.55], [-9.86, 4.7, 42.54], [-9.8, 1.19, 42.49], [-3.37, 4.68, 42.49], [-3.31, 1.17, 42.45], [-11.02, 0.1, 42.43], [-4.8, 3.99, 42.1], [-6.82, 2.5, 42.12], [-0.38, 6.0, 42.11], [-2.91, 5.78, 41.36], [-7.78, 4.68, 41.2], [-9.56, 1.89, 41.03], [-11.91, 3.98, 41.05], [-0.83, 1.19, 40.87], [-5.7, 0.1, 40.72], [-1.8, 3.37, 39.96], [-8.23, 6.87, 39.96], [-3.81, 1.88, 39.97], [-10.46, 5.78, 39.64], [-5.31, 4.7, 39.63], [-11.67, 4.68, 39.59], [-5.24, 1.19, 39.59], [-11.61, 1.18, 39.54], [-6.45, 2.29, 39.53], [-0.24, 5.39, 39.22], [-8.69, 3.37, 39.22], [-2.27, 6.87, 39.22], [-11.21, 3.59, 38.46], [-3.22, 4.68, 38.3], [-4.98, 0.48, 38.13], [-7.37, 5.39, 38.14], [-9.13, 1.19, 37.97], [-1.14, 2.28, 37.81], [-3.66, 2.5, 37.06], [-10.08, 6.0, 37.05], [-12.11, 0.48, 37.06], [-5.9, 3.59, 36.75], [-0.74, 4.7, 36.73], [-0.68, 1.19, 36.68], [-7.11, 4.68, 36.69], [-7.04, 1.17, 36.65], [-1.89, 0.1, 36.63], [-8.54, 3.99, 36.3], [-10.55, 2.5, 36.31], [-4.12, 6.0, 36.31], [-6.65, 5.78, 35.56], [-11.52, 4.68, 35.4], [-0.43, 1.89, 35.23], [-2.79, 3.98, 35.25], [-4.62, 1.18, 35.19], [-9.4, 0.05, 34.83], [-5.53, 3.38, 34.22], [-11.99, 6.87, 34.12], [-7.63, 1.98, 34.21], [-1.33, 5.74, 33.71], [-9.04, 4.61, 33.83], [-2.56, 4.67, 33.76], [-8.98, 1.19, 33.74], [-2.6, 1.19, 33.64], [-10.27, 2.2, 33.64], [-3.98, 5.43, 33.44], [-12.51, 3.41, 33.4], [-6.0, 6.89, 33.44], [-2.19, 3.5, 32.69], [-6.88, 4.63, 32.38], [-8.61, 0.61, 32.24], [-11.03, 5.31, 32.58], [-0.01, 1.18, 32.01], [-4.98, 1.98, 32.4], [-7.3, 2.56, 31.25], [-0.96, 6.14, 31.02], [-3.02, 0.82, 31.07], [-9.4, 3.84, 31.05], [-4.48, 4.63, 31.0], [-4.6, 1.23, 30.97], [-10.76, 4.78, 31.06], [-10.75, 1.52, 30.98], [-5.62, 6.94, 30.94], [-12.07, 3.85, 30.76], [-1.44, 2.7, 30.39], [-7.9, 5.93, 30.55], [-10.44, 6.12, 30.19], [-2.45, 4.74, 29.93], [-5.13, 2.34, 29.89]], "relaxed_positions_A": [[-5.7, 2.04, 6.77], [-2.49, 4.96, 6.76], [-3.41, 2.77, 7.41], [-0.21, 4.23, 7.41], [-3.01, 5.89, 8.65], [-6.22, 1.11, 8.65], [-5.33, 6.01, 8.71], [-2.12, 0.99, 8.72], [-12.85, 4.48, 10.5], [-3.21, 2.52, 10.5], [-2.47, 4.89, 10.51], [-5.69, 2.11, 10.51], [-5.72, 5.64, 12.68], [-2.5, 1.36, 12.68], [-3.22, 5.96, 12.73], [-0.01, 1.04, 12.73], [-3.03, 2.38, 14.53], [-6.25, 4.62, 14.53], [-5.37, 2.51, 14.53], [-2.15, 4.49, 14.53], [-0.01, 1.04, 16.33], [-3.22, 5.96, 16.33], [-2.5, 1.36, 16.37], [-5.72, 5.64, 16.37], [-5.72, 2.14, 18.54], [-2.5, 4.86, 18.54], [-3.22, 2.46, 18.58], [-0.01, 4.53, 18.58], [-3.03, 5.87, 20.38], [-6.25, 1.12, 20.38], [-5.37, 6.01, 20.38], [-2.15, 0.99, 20.38], [-0.01, 4.53, 22.18], [-3.22, 2.46, 22.18], [-2.5, 4.86, 22.23], [-5.72, 2.14, 22.23], [-5.83, 5.66, 24.44], [-2.47, 1.3, 24.32], [-3.37, 5.99, 24.38], [-12.82, 0.99, 24.4], [-3.06, 2.34, 26.14], [-6.25, 4.65, 26.32], [-5.38, 2.54, 26.13], [-2.21, 4.44, 26.05], [-0.34, 0.69, 27.32], [-3.11, 5.7, 28.13], [-2.64, 1.25, 27.97], [-5.76, 5.64, 28.19], [-12.13, 2.04, 6.77], [-8.92, 4.96, 6.76], [-9.84, 2.77, 7.41], [-6.64, 4.23, 7.41], [-9.44, 5.89, 8.65], [-12.65, 1.11, 8.65], [-11.76, 6.01, 8.71], [-8.55, 0.99, 8.72], [-6.42, 4.48, 10.5], [-9.64, 2.52, 10.5], [-8.9, 4.89, 10.51], [-12.12, 2.11, 10.51], [-12.15, 5.64, 12.68], [-8.93, 1.36, 12.68], [-9.65, 5.96, 12.73], [-6.44, 1.04, 12.73], [-9.46, 2.38, 14.53], [-12.68, 4.62, 14.53], [-11.8, 2.51, 14.53], [-8.59, 4.49, 14.53], [-6.44, 1.04, 16.33], [-9.65, 5.96, 16.33], [-8.93, 1.36, 16.37], [-12.15, 5.64, 16.37], [-12.15, 2.14, 18.54], [-8.93, 4.86, 18.54], [-9.65, 2.46, 18.58], [-6.44, 4.53, 18.58], [-9.46, 5.87, 20.38], [-12.68, 1.12, 20.38], [-11.8, 6.01, 20.38], [-8.59, 0.99, 20.38], [-6.44, 4.53, 22.18], [-9.65, 2.46, 22.18], [-8.93, 4.86, 22.23], [-12.15, 2.14, 22.23], [-12.09, 5.58, 24.36], [-8.99, 1.38, 24.49], [-9.58, 5.92, 24.51], [-6.52, 1.06, 24.4], [-9.43, 2.38, 26.37], [-12.76, 4.56, 26.16], [-11.79, 2.48, 26.3], [-8.61, 4.5, 26.4], [-6.11, 1.2, 28.16], [-9.94, 6.19, 27.79], [-8.79, 1.39, 28.23], [-12.32, 5.51, 28.03], [-11.79, 6.16, 49.21], [-1.78, 1.23, 49.26], [-6.33, 2.63, 49.09], [-8.92, 2.45, 48.56], [-2.54, 6.14, 48.8], [-4.83, 0.3, 48.51], [-11.11, 3.61, 48.56], [-6.1, 4.97, 48.11], [-6.13, 1.25, 48.23], [-12.22, 4.84, 48.35], [-12.57, 1.45, 48.46], [-7.5, 0.32, 48.31], [-0.89, 4.29, 48.35], [-3.24, 2.53, 48.16], [-9.64, 6.1, 47.83], [-11.88, 5.34, 46.8], [-4.0, 4.65, 47.15], [-5.89, 1.77, 46.68], [-8.23, 4.07, 46.92], [-9.95, 1.2, 46.78], [-1.87, 6.89, 46.48], [-10.91, 3.35, 45.78], [-4.38, 6.89, 45.78], [-0.1, 1.89, 45.85], [-6.64, 5.71, 45.56], [-1.42, 4.59, 45.65], [-7.91, 4.69, 45.42], [-1.49, 1.11, 45.46], [-7.85, 1.13, 45.31], [-2.75, 2.16, 45.53], [-9.28, 5.47, 45.01], [-4.89, 3.34, 45.06], [-11.45, 6.84, 45.02], [-7.47, 3.59, 44.29], [-12.34, 4.68, 44.13], [-1.24, 0.48, 43.96], [-3.63, 5.39, 43.97], [-5.39, 1.19, 43.8], [-10.26, 2.28, 43.64], [-12.78, 2.5, 42.88], [-6.34, 5.99, 42.88], [-8.37, 0.48, 42.89], [-2.16, 3.58, 42.58], [-9.86, 4.69, 42.56], [-9.8, 1.19, 42.51], [-3.37, 4.68, 42.51], [-3.3, 1.16, 42.47], [-11.01, 0.1, 42.46], [-4.8, 3.99, 42.13], [-6.81, 2.5, 42.14], [-0.38, 6.0, 42.14], [-2.91, 5.77, 41.38], [-7.78, 4.67, 41.23], [-9.55, 1.88, 41.05], [-11.91, 3.98, 41.07], [-0.83, 1.19, 40.9], [-5.7, 0.09, 40.74], [-1.8, 3.37, 39.98], [-8.23, 6.86, 39.99], [-3.81, 1.87, 40.0], [-10.46, 5.78, 39.67], [-5.3, 4.7, 39.65], [-11.67, 4.68, 39.62], [-5.24, 1.18, 39.61], [-11.61, 1.17, 39.57], [-6.45, 2.28, 39.55], [-0.24, 5.38, 39.24], [-8.69, 3.37, 39.24], [-2.26, 6.87, 39.24], [-11.21, 3.59, 38.49], [-3.22, 4.68, 38.33], [-4.98, 0.48, 38.16], [-7.37, 5.39, 38.17], [-9.13, 1.19, 38.0], [-1.13, 2.28, 37.84], [-3.65, 2.5, 37.08], [-10.08, 5.99, 37.08], [-12.11, 0.48, 37.08], [-5.89, 3.58, 36.77], [-0.73, 4.69, 36.76], [-0.67, 1.19, 36.71], [-7.1, 4.68, 36.71], [-7.04, 1.16, 36.67], [-1.89, 0.1, 36.65], [-8.54, 3.99, 36.33], [-10.55, 2.5, 36.34], [-4.11, 6.0, 36.33], [-6.64, 5.77, 35.58], [-11.52, 4.67, 35.42], [-0.43, 1.88, 35.25], [-2.78, 3.98, 35.27], [-4.61, 1.18, 35.2], [-9.38, 0.05, 34.84], [-5.51, 3.37, 34.26], [-11.98, 6.86, 34.17], [-7.62, 1.99, 34.2], [-1.31, 5.74, 33.75], [-9.03, 4.6, 33.88], [-2.55, 4.67, 33.8], [-8.97, 1.19, 33.76], [-2.59, 1.19, 33.68], [-10.26, 2.19, 33.65], [-3.96, 5.44, 33.46], [-12.49, 3.41, 33.44], [-5.99, 6.89, 33.48], [-2.18, 3.51, 32.71], [-6.86, 4.63, 32.4], [-8.61, 0.59, 32.26], [-11.02, 5.32, 32.6], [-0.02, 1.18, 32.03], [-4.95, 1.97, 32.42], [-7.29, 2.55, 31.31], [-0.94, 6.11, 31.11], [-3.02, 0.8, 31.07], [-9.4, 3.84, 31.05], [-4.47, 4.65, 31.04], [-4.59, 1.23, 30.99], [-10.75, 4.78, 31.08], [-10.76, 1.51, 31.02], [-5.62, 6.95, 30.93], [-12.07, 3.86, 30.78], [-1.43, 2.68, 30.43], [-7.9, 5.92, 30.58], [-10.45, 6.12, 30.19], [-2.43, 4.74, 29.95], [-5.12, 2.36, 29.92]], "largest_force_eV_per_A": 0.042}, "notes_on_the_results": {"warnings": ["Sr₃SiO₅'s bare levels, and so the dipole, are those of its partly filled plane, and may be far from a real surface's. So may the line-up, where the crystals hardly bond.", "Alone, the slab of Sr₃SiO₅ has rearranged, moving an atom of O by 1.3 Å, much as in the joined cell. Its bare levels are that slab's, and the work is measured against it."]}, "run_times": ["structure search with the learned potential PET-MAD and D3 (222 atoms): 645 s on 16 vCPUs (AMD EPYC).", "r²SCAN+rVV10 potentials and edges of a bulk crystal in our DFT code, 2 runs (12 to 36 atoms): 7 to 10 s each on 16 vCPUs (AMD EPYC).", "HSE06 band edges of a bulk crystal in our DFT code (12 atoms): 14 s on 16 vCPUs (AMD EPYC).", "HSE06 band edges of a bulk crystal in our DFT code (36 atoms): 8 s on 60 vCPUs (AMD EPYC).", "r²SCAN+rVV10 relaxation of a slab in our DFT code, 5 runs (96 to 222 atoms): 144 to 3,060 s each on 16 vCPUs (Intel Xeon).", "r²SCAN+rVV10 single point of a slab in our DFT code, 5 runs (96 to 222 atoms): 80 to 880 s each on 16 vCPUs (Intel Xeon)."]}